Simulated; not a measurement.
{"material": "Pm-3m LaB₆(111) on R-3 CaPdF₆(01-12)", "family": "metals on semiconductors and insulators", "design": {"substrate": "CaPdF6", "film": "LaB6", "fit": 1}, "method": "One abrupt interface between two stoichiometric slabs in vacuum, at 0 K, with the film strained to the substrate. Indices are on the axes of each space group's standard setting. Each crystal was relaxed beforehand in r²SCAN+rVV10 in VASP. The learned potential PET-MAD ranked its faces and endings, and with D3 chose the arrangement, and but for magnetic metals and some other magnets set the film's thinning and inner displacements and each slab's far face, which DFT holds as they are. r²SCAN+rVV10 in our DFT code (PAW, 480 eV, dipole correction) relaxed up to 6 Å on each side of the interface, and the same atoms of each slab alone, for up to three pairs of endings. The values are those of the pair with the highest work of separation less the cost of its two cuts, which is the potential's less what the bare slabs gain in DFT. Band edges are those of the unstrained bulk crystals in HSE06, plus any spin–orbit shift from r²SCAN in VASP, lined up by the atoms' potentials in each slab's middle, and followed to the interface along any field there.", "check_against_measurements": {"summary": "The barriers were compared with published measurements on 249 pairs, whatever face was measured and with a pair's two barriers related by its measured gap, and were 0.45 eV off for electrons and 0.53 for holes (root mean square), with the largest misses on wide gaps. Their differences between two substrates under one metal beat predicting none, though for electrons only narrowly without the gaps of over 5 eV, but those between two metals on one substrate didn't: they were 0.44 eV off against 0.38, though 70% of those measured at 0.2 eV or more had the right sign. The works were compared with those of 62 pairs, mostly from liquid drops on ceramics or glass and then raised by 28% (the median by which the solid metals' calculated surface energies exceed their liquids' measured surface tensions), and were 0.76 J/m² too high on average, most of all on nitrides, SiC and diamond, and their differences were worse than predicting none (1.04 against 0.54 J/m²). The dipole is unchecked. Where two metals' barriers were calculated to differ by 0.65 eV or more, the measured difference was typically a third of that, so a ranking of metals is the calculation's, and may not hold in real contacts. The 25 electron barriers that were calculated at 0.6 eV or less, with 1.5 eV or more for holes, were 0.5 eV too low on average. About a fifth of the library was added after this comparison: most of its magnets, ordered alloys and semimetals, every crystal of over 24 atoms, and those with Pr, Nd or a noble gas. Eleven electron barriers with those metals, seven of them Cr's, were then 0.77 eV off, or 0.43 without Cr on BN, which was 2.2 eV too low. Three more were stopped unfinished.", "properties": {"electron barrier": {"bar": "missed, with an error in a change of substrate of 0.63 eV, against a bar of 0.40 and 1.31 for predicting no change", "least_change_taken_as_resolved": "0.65 eV"}, "hole barrier": {"bar": "missed, with an error in a change of substrate of 0.80 eV, against a bar of 0.40 and 1.71 for predicting no change", "least_change_taken_as_resolved": "0.8 eV"}}, "failed": {"a barrier's change between two metals on one substrate": "an error of 0.44 eV, against a bar of 0.40 and 0.38 for predicting no change", "work of separation": "an error in a change of 1.04 J/m², against a bar of 0.45 and 0.54 for predicting no change"}}, "known_limit": "Against measurements of liquid metals on crystals with a gap, this method's works of separation did worse than predicting no change. They are those of ideal, clean faces, and can be many times the measured ones, above all on diamond, SiC and nitrides. Our DFT code often warns that a k-mesh, which is shifted off Γ, lacks the crystal's symmetry. For 107 bulk crystals with that warning, the HSE06 gaps were within 0.1 eV of VASP's. Its effect on the slabs is untested.", "warnings": ["Nothing tests how far the two crystals would react in time, or whether this interface could be grown. Other faces, endings or oxygen contents can give very different values."], "caution": "Some of these results are doubtful; see the notes after them.", "substrate": {"formula": "CaPdF6", "space_group": "R-3", "lattice_lengths_A": [5.058, 5.058, 14.7], "face": "(01-12)", "cells_in_the_ending": 1, "outer_planes_before_relaxing": "F, F₂ at 1.0 Å, CaPd at 1.7 Å, F₂ at 2.3 Å", "on_the_relaxed_bare_face": "each element's outermost atom lies at a depth of 0.0 Å for F, 1.6 Å for Pd and 1.7 Å for Ca", "hse06_gap_eV": 4.43, "r2scan_rvv10_gap_without_spin_orbit_coupling_eV": 2.65, "spin_orbit_coupling_included": true, "bare_ionisation_energy_eV": 10.47, "bare_electron_affinity_eV": 6.03}, "film": {"formula": "LaB6", "space_group": "Pm-3m", "lattice_lengths_A": [4.148, 4.148, 4.148], "face": "(111)", "cells_in_the_ending": 1, "outer_planes_before_relaxing": "B₃, La at 0.5 Å, B₃ at 1.0 Å, B₃ at 2.4 Å", "on_the_relaxed_bare_face": "each element's outermost atom lies at a depth of 0.0 Å for B and 0.5 Å for La", "note": "The lattice lengths are the unstrained crystal's, and the bare levels the strained film's.", "bare_work_function_eV": 3.9}, "fit": "2 cells of LaB₆(111) on 2 of CaPdF₆(01-12), with [10-1] along [01-1-1], in 57.7 Å² and 150 atoms; the film is strained by −0.4% and −2.8% in the plane and +1.1% along its normal", "values": {"electron_barrier_eV": 0.81, "hole_barrier_eV": 3.62, "work_of_separation_J_per_m2": 2.66, "shortest_distance_across_A": 1.43, "interface_dipole_eV": -2.95}, "standard_errors": {}, "definitions": {"electron_barrier_eV": "The substrate's conduction edge less the Fermi level.", "hole_barrier_eV": "The Fermi level less the substrate's valence edge.", "work_of_separation_J_per_m2": "The energy to part the interface into two relaxed slabs, with the film still strained.", "shortest_distance_across_A": "The shortest distance between an atom of the substrate and one of the film.", "interface_dipole_eV": "How far joining raises the film's levels against the substrate's, from where a common vacuum level puts them."}, "search": ["the learned potential PET-MAD, with D3's dispersion, relaxed 32 placings, and has a work of separation of 2.99 J/m² for this one", "CaPdF₆ ends, before relaxing and in one cell of its face, in F, F₂ at 1.0 Å, CaPd at 1.7 Å, F₂ at 2.3 Å", "LaB₆ ends, before relaxing and in one cell of its face, in B₃, La at 0.5 Å, B₃ at 1.0 Å, B₃ at 2.4 Å"], "other_endings": [], "bonding": "shortest distance across 1.43 Å (B–F, the film's atom first); contacts within 1.17 times their covalent radii and 0.7 Å of both atoms' shortest: B–F 1.7 per nm² at 1.43 Å, La–F 15.6 per nm² at 2.14–2.81 Å", "structure": {"cell_A": [[0.0, 5.704, 0.0], [-10.116, 0.0, 0.0], [0.0, 0.0, 44.8]], "symbols": "F F F Ca Pd F F F F F F Ca Pd F F F F F F Ca Pd F F F F F F Ca Pd F F F F F F Ca Pd F F F F F F Ca Pd F F F F F F Ca Pd F F F F F F Ca Pd F F F F F F Ca Pd F F F F F F Ca Pd F F F B B B La B B B B B B La B B B B B B La B B B B B B La B B B B B B La B B B B B B La B B B B B B La B B B B B B La B B B B B B La B B B B B B La B B B", "substrate_atoms": 80, "positions_from_the_learned_potential_A": [[-1.62, 5.68, 7.03], [-4.02, 0.58, 8.05], [-3.2, 3.66, 8.02], [-4.96, 2.44, 8.79], [-2.48, 5.33, 8.66], [-1.78, 1.29, 9.31], [-0.94, 4.36, 9.28], [-3.33, 4.96, 10.38], [-4.17, 2.14, 10.82], [-1.53, 2.76, 11.82], [-0.69, 0.16, 11.87], [-2.53, 4.68, 12.49], [-5.06, 1.83, 12.49], [-4.37, 3.51, 13.1], [-3.51, 0.91, 13.15], [-0.86, 1.52, 14.17], [-1.67, 4.38, 14.57], [-4.07, 4.99, 15.59], [-3.22, 2.39, 15.64], [-5.06, 1.22, 16.25], [-2.53, 4.07, 16.25], [-1.84, 0.04, 16.86], [-0.99, 3.15, 16.91], [-3.38, 3.76, 17.94], [-4.2, 0.92, 18.33], [-1.54, 1.53, 19.35], [-0.69, 4.64, 19.4], [-2.56, 3.45, 19.9], [-5.09, 0.62, 20.03], [-4.44, 2.35, 20.69], [-3.7, 5.23, 20.94], [-0.8, 0.03, 21.7], [-1.72, 2.91, 21.91], [-3.7, 3.84, 24.56], [-3.95, 1.34, 23.31], [-5.26, 4.44, 22.91], [-1.99, 1.63, 23.43], [-0.13, 1.86, 23.75], [-0.92, 4.45, 24.07], [-2.15, 0.66, 25.2], [-6.68, 5.68, 7.03], [-9.08, 0.58, 8.05], [-8.26, 3.66, 8.02], [-10.02, 2.44, 8.79], [-7.54, 5.33, 8.66], [-6.84, 1.29, 9.31], [-6.0, 4.36, 9.28], [-8.38, 4.96, 10.38], [-9.23, 2.14, 10.82], [-6.59, 2.76, 11.82], [-5.75, 0.16, 11.87], [-7.59, 4.68, 12.49], [0.0, 1.83, 12.49], [-9.43, 3.51, 13.1], [-8.57, 0.91, 13.15], [-5.91, 1.52, 14.17], [-6.73, 4.38, 14.57], [-9.13, 4.99, 15.59], [-8.28, 2.39, 15.64], [0.0, 1.22, 16.25], [-7.59, 4.07, 16.25], [-6.9, 0.04, 16.86], [-6.04, 3.15, 16.91], [-8.44, 3.76, 17.94], [-9.26, 0.92, 18.33], [-6.6, 1.53, 19.35], [-5.75, 4.64, 19.4], [-7.52, 3.43, 19.84], [-10.11, 0.58, 20.02], [-9.33, 2.27, 20.73], [-8.64, 5.22, 20.73], [-6.08, 0.4, 21.67], [-7.19, 3.53, 22.13], [-8.66, 3.35, 24.76], [-8.54, 0.09, 24.03], [-9.6, 3.81, 22.49], [-7.44, 1.72, 24.41], [-6.06, 3.09, 24.68], [-5.89, 0.39, 24.5], [-7.53, 5.32, 26.54], [-3.74, 1.49, 37.77], [-0.07, 5.14, 37.76], [-3.74, 3.09, 37.77], [-0.82, 2.28, 37.34], [-2.99, 0.28, 37.0], [-1.51, 5.14, 37.0], [-2.99, 4.29, 36.99], [-1.99, 4.28, 35.52], [-3.49, 5.14, 35.51], [-1.99, 0.29, 35.52], [-4.17, 2.29, 34.98], [-1.3, 3.16, 34.52], [-9.9, 2.29, 34.53], [-1.3, 1.42, 34.52], [-0.3, 1.44, 33.07], [-1.8, 2.27, 33.07], [-0.28, 3.15, 33.08], [-2.48, 5.15, 32.59], [-9.73, 0.3, 32.08], [-3.14, 2.3, 32.08], [-9.72, 4.27, 32.07], [-3.66, 1.44, 30.65], [-0.12, 5.14, 30.63], [-3.66, 3.16, 30.63], [-0.78, 2.31, 30.09], [-2.99, 0.33, 29.63], [-1.48, 5.17, 29.63], [-2.98, 4.3, 29.6], [-1.99, 4.36, 28.13], [-3.51, 5.22, 28.16], [-1.97, 0.35, 28.19], [-4.18, 1.9, 25.59], [-1.17, 3.16, 27.4], [-9.89, 2.36, 27.36], [-1.19, 1.57, 27.43], [-8.8, 4.34, 37.77], [-5.13, 2.29, 37.76], [-8.8, 0.23, 37.77], [-5.88, 5.14, 37.34], [-8.05, 3.13, 37.0], [-6.57, 2.29, 37.0], [-8.05, 1.44, 36.99], [-7.05, 1.43, 35.52], [-8.55, 2.29, 35.51], [-7.05, 3.15, 35.52], [-9.22, 5.14, 34.98], [-6.36, 0.3, 34.52], [-4.84, 5.14, 34.53], [-6.36, 4.28, 34.52], [-5.36, 4.29, 33.07], [-6.86, 5.13, 33.07], [-5.34, 0.3, 33.08], [-7.54, 2.29, 32.59], [-4.65, 3.16, 32.09], [-8.21, 5.14, 32.08], [-4.64, 1.43, 32.1], [-8.71, 4.29, 30.61], [-5.16, 2.28, 30.68], [-8.75, 0.31, 30.65], [-5.83, 5.14, 30.1], [-7.98, 3.16, 29.61], [-6.51, 2.23, 29.71], [-8.06, 1.43, 29.65], [-6.98, 1.32, 28.3], [-8.43, 2.29, 28.14], [-6.87, 3.02, 28.22], [-9.97, 5.19, 25.77], [-6.43, 0.11, 27.31], [-4.9, 5.14, 27.25], [-5.84, 3.98, 27.51]], "relaxed_positions_A": [[-1.62, 5.68, 7.03], [-4.02, 0.58, 8.05], [-3.2, 3.66, 8.02], [-4.96, 2.44, 8.79], [-2.48, 5.33, 8.66], [-1.78, 1.29, 9.31], [-0.94, 4.36, 9.28], [-3.33, 4.96, 10.38], [-4.17, 2.14, 10.82], [-1.53, 2.76, 11.82], [-0.69, 0.16, 11.87], [-2.53, 4.68, 12.49], [-5.06, 1.83, 12.49], [-4.37, 3.51, 13.1], [-3.51, 0.91, 13.15], [-0.86, 1.52, 14.17], [-1.67, 4.38, 14.57], [-4.07, 4.99, 15.59], [-3.22, 2.39, 15.64], [-5.06, 1.22, 16.25], [-2.53, 4.07, 16.25], [-1.84, 0.04, 16.86], [-0.99, 3.15, 16.91], [-3.38, 3.76, 17.94], [-4.2, 0.92, 18.33], [-1.54, 1.53, 19.35], [-0.69, 4.64, 19.4], [-2.51, 3.45, 19.96], [-5.02, 0.61, 20.07], [-4.35, 2.35, 20.68], [-3.64, 5.08, 21.11], [-0.73, 0.1, 21.72], [-1.52, 2.93, 21.97], [-3.72, 4.14, 24.84], [-3.98, 2.16, 23.27], [-5.1, 4.35, 22.89], [-2.05, 1.77, 23.49], [-0.22, 1.39, 23.97], [-0.82, 4.33, 24.13], [-2.41, 0.72, 25.15], [-6.68, 5.68, 7.03], [-9.08, 0.58, 8.05], [-8.26, 3.66, 8.02], [-10.02, 2.44, 8.79], [-7.54, 5.33, 8.66], [-6.84, 1.29, 9.31], [-6.0, 4.36, 9.28], [-8.38, 4.96, 10.38], [-9.23, 2.14, 10.82], [-6.59, 2.76, 11.82], [-5.75, 0.16, 11.87], [-7.59, 4.68, 12.49], [0.0, 1.83, 12.49], [-9.43, 3.51, 13.1], [-8.57, 0.91, 13.15], [-5.91, 1.52, 14.17], [-6.73, 4.38, 14.57], [-9.13, 4.99, 15.59], [-8.28, 2.39, 15.64], [0.0, 1.22, 16.25], [-7.59, 4.07, 16.25], [-6.9, 0.04, 16.86], [-6.04, 3.15, 16.91], [-8.44, 3.76, 17.94], [-9.26, 0.92, 18.33], [-6.6, 1.53, 19.35], [-5.75, 4.64, 19.4], [-7.46, 3.41, 19.88], [-10.08, 0.6, 20.04], [-9.27, 2.32, 20.77], [-8.57, 5.23, 20.74], [-5.94, 0.4, 21.75], [-7.09, 3.53, 22.11], [-8.65, 3.07, 24.48], [-8.34, -0.01, 23.94], [-9.45, 3.9, 22.48], [-7.26, 1.66, 24.3], [-6.1, 3.18, 24.68], [-5.65, 0.49, 24.42], [-7.53, 5.35, 26.45], [-3.83, 1.52, 37.76], [-0.16, 5.17, 37.76], [-3.82, 3.12, 37.76], [-0.9, 2.32, 37.34], [-3.08, 0.32, 36.99], [-1.6, 5.17, 37.0], [-3.08, 4.32, 36.99], [-2.08, 4.32, 35.51], [-3.58, 5.17, 35.5], [-2.08, 0.33, 35.51], [-4.25, 2.32, 34.98], [-1.39, 3.19, 34.51], [-9.99, 2.33, 34.52], [-1.39, 1.46, 34.52], [-0.39, 1.47, 33.06], [-1.89, 2.31, 33.07], [-0.36, 3.19, 33.07], [-2.56, 5.18, 32.58], [-9.81, 0.34, 32.07], [-3.22, 2.34, 32.08], [-9.8, 4.3, 32.06], [-3.74, 1.47, 30.65], [-0.2, 5.17, 30.62], [-3.74, 3.19, 30.61], [-0.87, 2.34, 30.13], [-3.07, 0.36, 29.63], [-1.56, 5.19, 29.63], [-3.07, 4.32, 29.58], [-2.1, 4.39, 28.11], [-3.58, 5.27, 28.17], [-2.06, 0.45, 28.21], [-4.21, 2.18, 25.73], [-1.14, 3.31, 27.36], [-9.95, 2.47, 27.27], [-1.21, 1.64, 27.48], [-8.89, 4.37, 37.76], [-5.22, 2.32, 37.76], [-8.88, 0.27, 37.76], [-5.96, 5.17, 37.34], [-8.14, 3.17, 36.99], [-6.66, 2.32, 37.0], [-8.14, 1.47, 36.99], [-7.14, 1.47, 35.51], [-8.64, 2.32, 35.5], [-7.14, 3.18, 35.51], [-9.31, 5.17, 34.98], [-6.45, 0.34, 34.51], [-4.93, 5.18, 34.52], [-6.45, 4.31, 34.52], [-5.45, 4.32, 33.06], [-6.94, 5.16, 33.07], [-5.42, 0.34, 33.07], [-7.62, 2.33, 32.58], [-4.74, 3.2, 32.08], [-8.29, 5.17, 32.07], [-4.73, 1.46, 32.09], [-8.79, 4.31, 30.6], [-5.25, 2.31, 30.67], [-8.82, 0.34, 30.63], [-5.92, 5.17, 30.11], [-8.08, 3.18, 29.58], [-6.59, 2.27, 29.68], [-8.13, 1.44, 29.61], [-7.05, 1.36, 28.26], [-8.5, 2.3, 28.09], [-6.96, 3.08, 28.2], [-9.95, 5.43, 25.68], [-6.46, 0.15, 27.25], [-4.94, 5.18, 27.22], [-5.9, 4.03, 27.46]], "largest_force_eV_per_A": 0.075}, "notes_on_the_results": {"warnings": ["The joined cell has rearranged, moving an atom of F in CaPdF₆ by 3.6 Å and an atom of La in LaB₆ by 2.2 Å, and another search could end elsewhere.", "The crystals have begun to react or mix, and the values include that. These atoms have lost at least half of their shortest bonds to their own crystal, and are bonded to the other: 2 F of CaPdF₆ (from Pd to La), 1 F of CaPdF₆ (from Pd to B) and 2 La of LaB₆ (from B to F)."]}, "run_times": ["structure search with the learned potential PET-MAD and D3 (150 atoms): 328 s on 16 vCPUs (AMD EPYC).", "r²SCAN+rVV10 potentials and edges of a bulk crystal in our DFT code (8 atoms): 11 s on 16 vCPUs (Intel Xeon).", "HSE06 band edges of a bulk crystal in our DFT code (8 atoms): 24 s on 16 vCPUs (AMD EPYC).", "r²SCAN+rVV10 relaxation of a slab in our DFT code, 3 runs (70 to 150 atoms): 135 to 817 s each on 16 vCPUs (Intel Xeon).", "r²SCAN+rVV10 single point of a slab in our DFT code, 3 runs (70 to 150 atoms): 41 to 341 s each on 16 vCPUs (Intel Xeon)."]}